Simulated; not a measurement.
{"series": "On bare bixbyite Sc₂O₃(111), MCl₃ converts the oxide: one Sc atom leaves with Cl ligands, and the rest of the reagent stays", "what_changes": "the central atom M", "about": "These values are gathered from the members' own records, and the series may have further members that aren't given here. A pair of members is compared in the methods that have both. The methods disagree on it if two put it in opposite orders, each by more than any stated margin, and it's otherwise too close to tell if one is within that margin. Signs are counted likewise. A percentage is null where the mean size is within the margin. Agreement between methods doesn't show that they're right.", "quantities": [{"quantity": "the energy of the conversion, in eV", "methods_and_checks": ["A model of a step in thermal atomic layer etching. Materials and reagents are varied systematically, so this pair needn't be a known or workable etch. Each value is the energy of its equation's right side less the left, so a large positive one is a very unfavourable step. What isn't in square brackets is a gas. Each gas is the one written molecule, though some would condense or form dimers, as those of Al and Ga do strongly. A conversion counts from the free reagent and the bare surface, so it includes the binding of all that stays. The merely adsorbed reagent may lie far lower, so a negative value doesn't show that the oxide is etched. Plane-wave PAW DFT, with no zero-point terms. Learned potentials proposed the structures, r²SCAN+rVV10 converged them, and any other method is a single point on those. RPBE has no dispersion term, so can put a state that dispersion binds, as it does a large adsorbed molecule, far too high. This sort of step hasn't been checked against measurements on surfaces. With two or more ligands on the atom, one search alone can miss a far lower form. "], "members": [{"member": "Al", "note": "[surface] + AlCl₃ → [converted surface] + ScCl₃.", "r²SCAN+rVV10": 0.59, "HSE06-D3(BJ)": 0.72, "rev-vdW-DF2": 0.55, "RPBE": 0.38, "ωB97M-V": 0.61}, {"member": "B", "note": "[surface] + BCl₃ → [converted surface] + ScCl₃.", "r²SCAN+rVV10": 1.35, "HSE06-D3(BJ)": 1.53, "rev-vdW-DF2": 1.31, "RPBE": 0.99, "ωB97M-V": 1.39}], "agreement": {"margin": 0.03, "all methods but RPBE": {"on_each_member's_sign": {"agree": 2, "disagree": 0}, "on_each_pair's_order": {"agree": 1, "disagree": 0}}, "all methods": {"on_each_member's_sign": {"agree": 2, "disagree": 0}, "on_each_pair's_order": {"agree": 1, "disagree": 0}}, "HSE06-D3(BJ) against r²SCAN+rVV10": {"on_each_member's_sign": {"agree": 2, "disagree": 0}, "on_each_pair's_order": {"agree": 1, "disagree": 0}, "mean_difference": 0.155, "mean_absolute_difference_as_percent_of_the_mean_size": 16.0, "mean_absolute_difference_in_changes_between_members_as_percent_of_their_mean_size": 6.6}, "rev-vdW-DF2 against r²SCAN+rVV10": {"on_each_member's_sign": {"agree": 2, "disagree": 0}, "on_each_pair's_order": {"agree": 1, "disagree": 0}, "mean_difference": -0.04, "mean_absolute_difference_as_percent_of_the_mean_size": 4.1, "mean_absolute_difference_in_changes_between_members_as_percent_of_their_mean_size": 0.0}, "ωB97M-V against r²SCAN+rVV10": {"on_each_member's_sign": {"agree": 2, "disagree": 0}, "on_each_pair's_order": {"agree": 1, "disagree": 0}, "mean_difference": 0.03, "mean_absolute_difference_as_percent_of_the_mean_size": 3.1, "mean_absolute_difference_in_changes_between_members_as_percent_of_their_mean_size": 2.6}, "RPBE against r²SCAN+rVV10": {"on_each_member's_sign": {"agree": 2, "disagree": 0}, "on_each_pair's_order": {"agree": 1, "disagree": 0}, "mean_difference": -0.285, "mean_absolute_difference_as_percent_of_the_mean_size": 29.4, "mean_absolute_difference_in_changes_between_members_as_percent_of_their_mean_size": 19.7}}}]}